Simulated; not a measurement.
{"reaction": "Si(CH3)3(NHSi(CH3)3) + Si(NH2)4 → Si(CH3)3(NH2) + Si(CH3)3(NHSi(NH2)3)", "site": "Si(NH2)4 stands for an amino group. The surface is silicon nitride.", "what": "Exchange. It breaks Si–N and Si–N, and makes Si–N and Si–N.", "about": "In area-selective deposition, unwanted growth often starts at a few sites or flaws of the surface that should stay bare. This is one first reaction at such a site, of a precursor, a fragment of one, an inhibitor, a co-reactant or a by-product. The second reactant is a small molecule that stands for one site of a surface, and its other groups only cap the bonds that would go on into the solid. It's free in the gas, so it lacks the solid's stiffness, crowding and neighbouring sites, and a cap that bends round and binds can set a value or a trend. Each molecule is taken as a monomer, though some dimerise, as many of Al's do. The entropies and rates are those of two free molecules, so they don't give a chance of sticking to a surface. The reaction was listed by rule, so the same pair may react faster in another way, and its molecules may never have been made. A complex may be held by a cap, and needn't be the lowest. Formulas show which atoms were joined at the start, and no multiple bonds.", "method": {"program": "PySCF 2.15.1, in Gaussian basis sets with density fitting. Elements beyond Kr have scalar-relativistic core potentials, and lighter ones no relativity.", "search": "The learned potential OrbMol-v2 searched each molecule's shapes, conformers and spins. It sought the path from random guesses with the bonds half made, and by drawing the free molecules together, and followed each saddle down on both sides. Isomers of one complex are taken to interconvert freely.", "structures": "The lowest few forms of each molecule and the lowest path's saddles were relaxed in ωB97X-D3(BJ), in def2-TZVP with def2-SVP on C and H. So were that path's intermediates, and the reactants' complex and the deepest one where the potential binds them by over 34 kJ/mol, in one whole spin. That functional also gave the harmonic vibrations (by finite differences), the dipoles, the Mayer bond orders and the Hirshfeld charges, whose free atoms are spherical, spin-restricted Hartree–Fock ones.", "energies": "Single points on those structures in def2-TZVPD, with no counterpoise correction. ωB97M-V is the main method, and each molecule has the spin that is lowest in it. Open shells are unrestricted, and so is a singlet saddle, pair's complex or molecule with a partly filled d shell, where ωB97X-D3(BJ) finds that lower. Those states were tested for stability only in that functional, from which the others start. The d⁰ molecules of Cr, Ru and Os were tested too, unless a doubt says otherwise, but are taken as open shells only where all four functionals prefer that by 8 kJ/mol or more, since exact exchange favours it. Other singlet molecules are restricted and untested. r²SCAN has no exact exchange, and usually puts barriers too low. Spin–orbit coupling is left out, but for the levels of free O, OH and halogen atoms, which are from separate first-order PBE0 runs in our DFT code.", "thermal_terms": "Ideal gases at 1 bar, of rigid rotors with unscaled harmonic vibrations, each in one conformer. The entropy of modes under about 100 cm⁻¹ is damped by Grimme's formula. All the methods share these terms.", "rates": "Transition-state theory from the free reactants over each saddle, with Eckart's tunnelling. That is in series with their meeting, as hard spheres 5 Å across, and with the products' parting, by detailed balance with such a meeting (or for a single product, with its falling apart at kT/h). They're forward rates, in the limit of high pressure, with any complex in a steady state. An error of 10 kJ/mol changes one eightfold at 300 °C. The shared entropies' error can be tenfold too, and isn't in the spread."}, "known_errors": ["Against measurements on small molecules, ωB97M-V missed three of our five marks. Its reaction enthalpies are off by 7 kJ/mol on average (8%) in 27 cases with no transition metal, which passed, and by 20 (24%) in 14 with one, which missed. Its 16 rates of abstraction are off threefold on average, which passed. Its 12 other rates are off twentyfold, and their changes between like cases by 106%, which missed. The worst are its only two of transition metals: Ti(NMe2)4 with NH3 is ten million times too slow, for no known reason, and Fe(CO)4 with H2, which changes spin, 20,000 times too fast. Its 20 activation energies are off by 7 kJ/mol (42%), which missed. In that order CCSD(T), which lacks that Ti case, is off by 6%, 16%, elevenfold, eightfold and 21%. Four more cases have no calculated rate. Nearly all the rates are of silanes and germanes, and none is of Mo, W, Ru, Rh or Ir, nor of an exchange between centres, a silylation, an addition to an oxo or a transfer of O.", "In 47 random cases with a rate, most of them small, a separate search from other random starts gave one over ten times higher in 1 (2%), by 300,000 times, and over ten times lower in 2.", "DFT refines only the potential's lowest saddle for a stage, unless that fails. ", "No site's model was checked against a measurement on a surface. So a small difference between two sites may be chance."], "molecules": {"Si(CH3)3(NHSi(CH3)3)": {"spin": "singlet", "reacting_bonds": ["Si–N 1.73 Å, order 1.08"], "charges_e": ["Si +0.42"], "dipole_D": 0.46, "symmetry_number": 2}, "Si(NH2)4": {"spin": "singlet", "reacting_bonds": ["Si–N 1.72 Å, order 1.18"], "charges_e": ["Si +0.46"], "dipole_D": 0.01, "symmetry_number": 4}, "Si(CH3)3(NH2)": {"spin": "singlet", "reacting_bonds": ["Si–N 1.73 Å, order 1.15"], "charges_e": ["Si +0.41"], "dipole_D": 0.75, "symmetry_number": 1}, "Si(CH3)3(NHSi(NH2)3)": {"spin": "singlet", "reacting_bonds": ["Si–N 1.72 Å, order 1.11"], "charges_e": ["Si +0.47"], "dipole_D": 0.67, "symmetry_number": 1}}, "reaction_enthalpy_at_298_K_kJ_mol": {"ωB97M-V": 1.2, "PW6B95-D3(BJ)": 1.7, "PBE0-D3(BJ)": 1.3, "r²SCAN-D4": 0.7, "range": "1.0 kJ/mol, of values near zero", "signs": "too near zero to tell"}, "of_which_zero_point_kJ_mol": -1.1, "reaction_entropy_at_298_K_J_mol_K": 22.5, "ωB97M-V_reaction_free_energy_at_1_bar_kJ_mol": {"100 °C": -7.1, "200 °C": -9.3, "300 °C": -11.4, "400 °C": -13.5}, "paths": [{"whole_spin": "singlet", "tries": 272, "path": "The lowest found. A lower one may exist.", "stages": [{"saddle_between": "the reactants' complex and an intermediate with both the old and the new bonds, by descents in DFT", "imaginary_mode_cm-1": "82i", "enthalpy_over_the_free_reactants_at_298_K_kJ_mol": {"ωB97M-V": 115.4, "PW6B95-D3(BJ)": 110.0, "PBE0-D3(BJ)": 113.8, "r²SCAN-D4": 121.9, "range": "11.9 kJ/mol, 10% of their mean size", "signs": "agree"}, "of_which_zero_point_kJ_mol": 16.3, "entropy_at_298_K_J_mol_K": -229.1, "parting": ["Si–N 1.83 Å, order 0.81", "Si–N 1.86 Å, order 0.93"], "forming": ["Si–N 2.55 Å, order 0.20", "Si–N 2.01 Å, order 0.58"], "charge_on_the_first_reactants_atoms_e": 0.15, "structure_Å": "C 0.00 0.00 0.00; H -0.02 -0.88 0.66; H -0.36 0.86 0.58; H 1.04 0.17 -0.31; Si -1.07 -0.39 -1.48; C -0.34 -1.80 -2.45; H 0.69 -1.59 -2.75; H -0.94 -2.04 -3.34; H -0.34 -2.70 -1.81; C -2.74 -0.97 -0.87; H -3.26 -0.25 -0.23; H -2.58 -1.89 -0.27; H -3.41 -1.24 -1.71; N -1.27 1.03 -2.57; H -1.76 0.64 -3.37; Si -2.24 2.46 -1.97; C -2.30 2.69 -0.11; H -3.14 3.38 0.09; H -1.39 3.14 0.30; H -2.52 1.76 0.43; C -2.19 4.09 -2.89; H -2.10 3.93 -3.97; H -3.15 4.60 -2.69; H -1.37 4.75 -2.57; C -3.98 1.86 -2.43; H -4.07 1.73 -3.52; H -4.72 2.63 -2.14; H -4.28 0.92 -1.95; N 0.26 0.60 -4.75; H -0.40 0.85 -5.47; H 0.29 -0.40 -4.63; Si 0.46 1.71 -3.33; N 0.41 3.09 -4.37; H 0.45 4.04 -4.05; H 0.66 2.99 -5.34; N 1.83 0.82 -2.74; H 2.43 1.25 -2.05; H 2.37 0.30 -3.41; N 0.29 2.78 -1.83; H 0.79 3.66 -1.87; H 0.59 2.33 -0.97"}], "lowest_complexes_found": [{"what": "the reactants' complex", "enthalpy_over_the_free_reactants_at_298_K_kJ_mol": {"ωB97M-V": -26.8, "PW6B95-D3(BJ)": -26.4, "PBE0-D3(BJ)": -30.6, "r²SCAN-D4": -27.8, "range": "4.2 kJ/mol, 15% of their mean size", "signs": "agree"}, "entropy_at_298_K_J_mol_K": -170.0, "parting": ["Si–N 1.73 Å, order 1.05", "Si–N 1.72 Å, order 1.21"], "forming": ["Si–N 3.85 Å, order 0.00", "Si–N 3.86 Å, order 0.00"], "charge_on_the_first_reactants_atoms_e": -0.02}]}], "rates": {"°C": [100, 200, 300, 400], "log10_rate_constant_cm3_per_molecule_and_s": {"ωB97M-V": [-34.5, -30.9, -28.5, -26.8], "PW6B95-D3(BJ)": [-33.8, -30.3, -28.0, -26.4], "PBE0-D3(BJ)": [-34.3, -30.7, -28.4, -26.7], "r²SCAN-D4": [-35.4, -31.6, -29.1, -27.3], "range": [1.6, 1.3, 1.1, 0.9]}, "ωB97M-V_log10_chance_per_collision": [-25.0, -21.4, -19.1, -17.4], "ωB97M-V_limited_at_300_°C_by": "a saddle", "ωB97M-V_tunnelling_factor_at_the_highest_saddle": [1.0, 1.0, 1.0, 1.0]}, "doubts": ["Some of these results are doubtful; see the notes after them."], "notes_on_the_results": {"doubts": ["In DFT the singlet path stops at an intermediate, and the rest of the way wasn't followed, so a higher saddle may have been missed."]}, "run_times": ["search over shapes, conformers and spins, with the learned potential OrbMol-v2, 2 runs (25 to 28 atoms): 87 to 100 s each on 16 vCPUs (AMD EPYC, Intel Xeon).", "ωB97X-D3(BJ) relaxations and vibrations, and single points in four functionals, in PySCF, 3 runs (13 to 28 atoms): 249 to 2,268 s each on 8 vCPUs (AMD EPYC, Intel Xeon).", "search over shapes, conformers and spins, with the learned potential OrbMol-v2, 2 runs (13 to 16 atoms): 22 to 44 s each on 4 vCPUs (AMD EPYC, Intel Xeon).", "ωB97X-D3(BJ) relaxations and vibrations, and single points in four functionals, in PySCF (25 atoms): 1,131 s on 16 vCPUs (AMD EPYC).", "search for a reaction's path, with the learned potential OrbMol-v2, 2 runs (41 atoms): 4,125 to 4,870 s each on 16 vCPUs (AMD EPYC).", "ωB97X-D3(BJ) saddle search and vibrations, and single points in four functionals, in PySCF (41 atoms): 13,898 s on 32 vCPUs (AMD EPYC).", "ωB97X-D3(BJ) relaxation of a complex, its vibrations, and single points in four functionals, in PySCF (41 atoms): 6,895 s on 32 vCPUs (AMD EPYC)."]}